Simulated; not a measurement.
{"formula": "In2Te3", "space_group": "P2_1/c", "property": "orbital make-up of the electronic states", "method": {"name": "r²SCAN+rVV10, with Löwdin's projections of the states", "program": "our DFT code", "known_error": "In our tests on 61 crystals, our DFT code and VASP agreed within 0.05 eV on a centre and 1 point on a share nine times in ten, but another choice of orbitals often changes a share by 10 to 60% of itself, and typically moves a centre by 0.1 eV, or by 0.3 for an early metal's d and 0.7 for a metal's p."}, "notes": ["Our DFT code projects the states on free atoms' orbitals, made orthogonal by Löwdin's method, and our own script averages over energy, so counts and shares are approximate.", "A shell's centre is the mean energy of the middle 80% of its filled states, over all its element's atoms, and its marks are the means around their 10% and 90% points. Its count includes its share of the bonds, so a formally empty shell has one too.", "Energies are from the valence-band top, and states are counted down to −17 eV. A shell may have gaps between its marks, so its centre is a mean and needn't be a level. Weight in a distant band can pull a mark far out, and the centre too.", "The shares of the highest filled and the lowest empty state are means over any states that are degenerate with them. Those within 0.3 eV can differ, since a flatter band nearby can outweigh that state.", "The rest of the states lies in shells that aren't named, such as most elements' outer s, or in no orbital, as between the atoms.", "These states are calculated without spin–orbit coupling, which would split In 5p and Te 5p.", "The remaining notes are on the crystal's structure and ground state.", "Without spin–orbit coupling, a narrow gap in r²SCAN+rVV10 of a compound of Sb, Te, Hg or Tl can be too wide as well as too narrow.", "With spin–orbit coupling a gap in r²SCAN+rVV10 is usually too narrow, so it needn't be nearer the real one than the gap without."], "caution": "The crystal's structure or ground state is in some doubt; see the notes after the results.", "structure": {"cell": {"a": 7.915, "b": 13.075, "c": 7.617, "beta": 111.96}, "sites": [["In", "4e", 0.3362, 0.6689, 0.5955], ["In", "4e", 0.3405, 0.5113, 0.1205], ["Te", "4e", 0.1431, 0.6735, 0.1952], ["Te", "4e", 0.2659, 0.0235, 0.2298], ["Te", "4e", 0.2907, 0.1692, 0.7847]], "relaxed_in": "r²SCAN+rVV10", "starting_structure": "a guess, made by putting other elements into another crystal's structure, and relaxing or resizing it with learned potentials"}, "values": {"filled_shells": {"In 5s": {"electrons_per_atom": 1.1, "centre_eV": -5.97, "lower_mark_eV": -11.3, "upper_mark_eV": -3.7}, "In 5p": {"electrons_per_atom": 1.7, "centre_eV": null, "lower_mark_eV": null, "upper_mark_eV": -1.4}, "Te 5s": {"electrons_per_atom": 1.8, "centre_eV": -10.81, "lower_mark_eV": -11.9, "upper_mark_eV": -6.6}, "Te 5p": {"electrons_per_atom": 4.3, "centre_eV": -2.36, "lower_mark_eV": -5.1, "upper_mark_eV": -0.7}}, "shares_within_0.3_eV_of_the_valence_band_top_percent": {"Te 5p": 92, "In 5p": 4, "In 5s": 1, "Te 5s": 1, "the rest": 2}, "shares_within_0.3_eV_of_the_conduction_band_bottom_percent": {"Te 5p": 46, "In 5s": 38, "In 5p": 9, "Te 5s": 3, "the rest": 5}, "shares_of_the_highest_filled_state_percent": {"Te 5p": 94, "In 5p": 3, "the rest": 2}, "shares_of_the_lowest_empty_state_percent": {"Te 5p": 49, "In 5s": 38, "In 5p": 6, "Te 5s": 1, "the rest": 6}}, "ground_state": {"method": "r²SCAN+rVV10", "program": "our DFT code", "energy_above_hull_meV_per_atom": 24, "magnetic_order": "none"}, "notes_on_the_results": {"notes": ["Part of In 5p lies far down, among the s bands, which pull its lower mark down to −11.3 eV, and can pull its centre too, which comes out at −4.57 eV, so neither is given as a value.", "The remaining notes are on the crystal's structure and ground state.", "The crystal's relaxation moved far from the starting structure.", "The crystal's relaxation began in space group P2_1/c with 40 atoms in the primitive cell, and ended within 0.03 Å of a smaller cell in that group.", "The crystal lies 24 meV per atom above another structure of this formula, one from our own calculations in space group Cc.", "The ground state's band edges weren't searched for again with spin–orbit coupling, so its gap with that may be too wide."]}, "run_times": {"this_property": ["Our DFT code, r²SCAN+rVV10 single point with density of states (20 atoms, 48 k-points, 320-point k-mesh for the density of states): 2.5 min on 16 vCPUs (Intel Xeon)."]}}